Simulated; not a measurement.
{"material": "amorphous Si₇₀Al₃₀ oxide", "family": "silicate, aluminate and oxynitride glasses", "design": {"Al": 30, "Mg": 0, "Sr": 0, "La": 0, "Y": 0, "Sc": 0, "Ta": 0, "Ti": 0, "nitrogen": 0}, "nominal_atomic_percent": {"Si": 24.56, "Al": 10.53, "O": 64.91}, "method": "One small cell of this glass, which a learned potential quenched from the melt. r²SCAN in the DFT code relaxed the atoms without spin, in a cell whose volume the potential had set, and HSE06 was run on the result. A gap lies between a cell's highest filled and lowest empty levels at Γ, so tail and defect states count. The formation energy is from the elements' crystals and O₂ and N₂ molecules, with no correction. The quench is many orders of magnitude faster than any real melt's, and the glass has no hydrogen or pores, so a deposited film may be denser or lighter. This composition may crystallise or unmix when it is really melted.", "check_against_measurements": "None of these values has been checked against measurements.", "atoms_in_the_cell": {"Al": 8, "O": 50, "Si": 19}, "shows_crystalline_order": false, "formation_energy_ev_per_atom": -2.943, "r2scan_gap_ev": 5.127, "hse06_gap_ev": 6.25, "relaxation": {"converged": true, "steps": 5, "energy_change_ev": -0.059, "largest_force_left_ev_per_angstrom": 0.016}, "structure_from_the_learned_potential": {"cubic_cell_side_angstrom": 10.343, "positions_angstrom": {"Al": [[0.822, 5.943, 6.806], [1.15, 2.982, 7.193], [6.286, 0.308, 4.617], [0.629, 3.796, 1.938], [6.699, 7.427, 0.224], [2.209, 1.316, 0.451], [7.757, 7.165, 3.238], [1.11, 3.679, 4.597]], "O": [[6.644, 7.159, 4.526], [2.43, 4.876, 4.632], [5.959, 5.901, 0.238], [6.921, 8.234, 1.836], [4.927, 4.665, 8.487], [2.838, 5.765, 7.052], [3.444, 2.258, 1.189], [9.282, 7.868, 3.66], [7.141, 10.063, 7.352], [5.691, 7.89, 6.95], [7.551, 5.092, 8.712], [8.556, 1.922, 10.104], [2.681, 3.395, 7.851], [7.474, 10.31, 3.401], [8.888, 8.53, 6.18], [7.172, 3.887, 4.353], [0.006, 2.65, 8.386], [2.103, 10.033, 1.077], [2.854, 7.38, 1.035], [9.218, 9.221, 8.764], [6.29, 3.23, 10.241], [5.896, 1.844, 5.223], [8.045, 5.595, 2.547], [0.677, 7.173, 5.639], [2.064, 10.183, 6.874], [2.631, 8.771, 9.112], [4.118, 6.918, 5.082], [0.543, 8.104, 0.173], [8.84, 9.535, 1.012], [8.536, 7.076, 10.136], [1.172, 1.993, 5.624], [9.74, 0.525, 6.815], [6.697, 0.725, 1.071], [0.521, 4.318, 6.197], [9.485, 4.41, 10.241], [6.256, 8.62, 9.423], [1.927, 3.127, 3.007], [1.127, 5.35, 1.433], [9.874, 3.823, 3.412], [7.859, 2.95, 2.034], [10.113, 6.05, 8.209], [4.714, 3.146, 3.34], [2.47, 1.058, 9.11], [3.627, 4.865, 1.749], [4.839, 4.39, 5.622], [0.669, 2.48, 0.664], [0.517, 9.7, 4.799], [2.68, 5.419, 9.646], [5.215, 9.361, 4.849], [4.542, 10.094, 7.932]], "Si": [[8.737, 9.683, 7.292], [10.033, 8.268, 5.009], [2.082, 8.627, 0.31], [9.842, 2.832, 9.848], [6.164, 4.706, 9.536], [5.448, 7.834, 5.326], [3.334, 4.757, 8.346], [9.407, 8.554, 10.198], [3.599, 5.472, 5.516], [2.572, 5.78, 0.898], [2.944, 10.135, 8.26], [8.987, 5.643, 9.259], [5.87, 9.157, 7.958], [7.471, 9.845, 1.859], [0.819, 0.398, 5.996], [7.27, 2.225, 0.707], [8.204, 4.115, 3.119], [5.655, 3.335, 4.661], [3.472, 3.35, 2.345]]}}, "structure_relaxed_by_dft": {"cubic_cell_side_angstrom": 10.343, "positions_angstrom": {"Al": [[0.815, 5.938, 6.797], [1.139, 2.983, 7.184], [6.252, 0.321, 4.579], [0.617, 3.811, 1.912], [6.682, 7.415, 0.231], [2.241, 1.314, 0.464], [7.75, 7.166, 3.242], [1.122, 3.692, 4.58]], "O": [[6.647, 7.147, 4.536], [2.45, 4.873, 4.641], [5.954, 5.882, 0.239], [6.905, 8.232, 1.839], [4.93, 4.645, 8.485], [2.843, 5.759, 7.06], [3.458, 2.296, 1.18], [9.277, 7.866, 3.649], [7.159, 10.069, 7.393], [5.718, 7.889, 6.957], [7.563, 5.07, 8.724], [8.552, 1.918, 10.098], [2.664, 3.39, 7.851], [7.453, 10.307, 3.382], [8.874, 8.556, 6.157], [7.169, 3.917, 4.348], [10.338, 2.677, 8.386], [2.105, 10.034, 1.09], [2.87, 7.388, 1.022], [9.259, 9.176, 8.747], [6.278, 3.224, 10.249], [5.893, 1.854, 5.205], [8.035, 5.602, 2.533], [0.653, 7.166, 5.637], [2.066, 10.178, 6.884], [2.628, 8.78, 9.122], [4.115, 6.936, 5.097], [0.549, 8.091, 0.191], [8.827, 9.533, 0.988], [8.531, 7.06, 10.143], [1.181, 1.982, 5.634], [9.766, 0.517, 6.844], [6.683, 0.723, 1.061], [0.513, 4.312, 6.175], [9.492, 4.398, 10.272], [6.239, 8.611, 9.436], [1.916, 3.152, 2.99], [1.125, 5.368, 1.433], [9.859, 3.834, 3.376], [7.824, 2.949, 2.029], [10.124, 6.018, 8.226], [4.719, 3.167, 3.343], [2.483, 1.056, 9.122], [3.629, 4.895, 1.757], [4.857, 4.412, 5.628], [0.669, 2.477, 0.658], [0.515, 9.697, 4.798], [2.678, 5.388, 9.662], [5.225, 9.364, 4.874], [4.548, 10.086, 7.933]], "Si": [[8.743, 9.68, 7.3], [10.021, 8.275, 5.0], [2.084, 8.633, 0.315], [9.847, 2.832, 9.852], [6.165, 4.689, 9.53], [5.457, 7.832, 5.337], [3.328, 4.741, 8.347], [9.418, 8.534, 10.197], [3.609, 5.481, 5.524], [2.575, 5.794, 0.902], [2.95, 10.136, 8.264], [8.994, 5.62, 9.273], [5.879, 9.157, 7.963], [7.461, 9.84, 1.84], [0.829, 0.386, 5.996], [7.263, 2.213, 0.696], [8.185, 4.121, 3.101], [5.66, 3.356, 4.664], [3.479, 3.384, 2.342]]}}, "run_times": ["a learned potential's quench at 7 K/ps in LAMMPS, 4 melts to a run, 4 runs (399 atoms): 3,683 to 3,754 s each on 4 vCPUs (AMD EPYC).", "a learned potential's quench of 6 small cells in LAMMPS (80 atoms): 181 s on 4 vCPUs (AMD EPYC).", "r²SCAN relaxation, 6 runs (77 to 80 atoms): 15 to 82 s each on 16 vCPUs (AMD EPYC, Intel Xeon).", "r²SCAN single point, 6 runs (77 to 80 atoms): 7 to 23 s each on 16 vCPUs (Intel Xeon).", "HSE06 single point, 6 runs (77 to 80 atoms): 16 to 37 s each on 16 vCPUs (Intel Xeon)."]}